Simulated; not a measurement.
{"material": "Pbcn FeAl₃Si₂(100) on Pnma SrIn₂O₄(100)", "family": "metals on semiconductors and insulators", "design": {"substrate": "SrIn2O4", "film": "FeAl3Si2", "fit": 1}, "method": "One abrupt interface between two stoichiometric slabs in vacuum, at 0 K, with the film strained to the substrate. Indices are on the axes of each space group's standard setting. Each crystal was relaxed beforehand in r²SCAN+rVV10 in VASP. The learned potential PET-MAD ranked its faces and endings, and with D3 chose the arrangement, and but for magnetic metals and some other magnets set the film's thinning and inner displacements and each slab's far face, which DFT holds as they are. r²SCAN+rVV10 in our DFT code (PAW, 480 eV, dipole correction) relaxed up to 6 Å on each side of the interface, and the same atoms of each slab alone, for up to three pairs of endings. The values are those of the pair with the highest work of separation less the cost of its two cuts, which is the potential's less what the bare slabs gain in DFT. Band edges are those of the unstrained bulk crystals in HSE06, plus any spin–orbit shift from r²SCAN in VASP, lined up by the atoms' potentials in each slab's middle, and followed to the interface along any field there.", "check_against_measurements": {"summary": "The barriers were compared with published measurements on 249 pairs, whatever face was measured and with a pair's two barriers related by its measured gap, and were 0.45 eV off for electrons and 0.53 for holes (root mean square), with the largest misses on wide gaps. Their differences between two substrates under one metal beat predicting none, though for electrons only narrowly without the gaps of over 5 eV, but those between two metals on one substrate didn't: they were 0.44 eV off against 0.38, though 70% of those measured at 0.2 eV or more had the right sign. The works were compared with those of 62 pairs, mostly from liquid drops on ceramics or glass and then raised by 28% (the median by which the solid metals' calculated surface energies exceed their liquids' measured surface tensions), and were 0.76 J/m² too high on average, most of all on nitrides, SiC and diamond, and their differences were worse than predicting none (1.04 against 0.54 J/m²). The dipole is unchecked. Where two metals' barriers were calculated to differ by 0.65 eV or more, the measured difference was typically a third of that, so a ranking of metals is the calculation's, and may not hold in real contacts. The 25 electron barriers that were calculated at 0.6 eV or less, with 1.5 eV or more for holes, were 0.5 eV too low on average. About a fifth of the library was added after this comparison: most of its magnets, ordered alloys and semimetals, every crystal of over 24 atoms, and those with Pr, Nd or a noble gas. Eleven electron barriers with those metals, seven of them Cr's, were then 0.77 eV off, or 0.43 without Cr on BN, which was 2.2 eV too low. Three more were stopped unfinished.", "properties": {"electron barrier": {"bar": "missed, with an error in a change of substrate of 0.63 eV, against a bar of 0.40 and 1.31 for predicting no change", "least_change_taken_as_resolved": "0.65 eV"}, "hole barrier": {"bar": "missed, with an error in a change of substrate of 0.80 eV, against a bar of 0.40 and 1.71 for predicting no change", "least_change_taken_as_resolved": "0.8 eV"}}, "failed": {"a barrier's change between two metals on one substrate": "an error of 0.44 eV, against a bar of 0.40 and 0.38 for predicting no change", "work of separation": "an error in a change of 1.04 J/m², against a bar of 0.45 and 0.54 for predicting no change"}}, "known_limit": "Against measurements of liquid metals on crystals with a gap, this method's works of separation did worse than predicting no change. They are those of ideal, clean faces, and can be many times the measured ones, above all on diamond, SiC and nitrides.", "warnings": ["Only those faces of SrIn₂O₄ that have small cells were tried, so it may have one of lower energy.", "Nothing tests how far the two crystals would react in time, or whether this interface could be grown. Other faces, endings or oxygen contents can give very different values."], "caution": "Some of these results are doubtful; see the notes after them.", "substrate": {"formula": "SrIn2O4", "space_group": "Pnma", "lattice_lengths_A": [9.829, 3.275, 11.516], "face": "(100)", "cells_in_the_ending": 1, "outer_planes_before_relaxing": "O, In₂O at 0.4 Å, O at 1.0 Å, O at 1.4 Å", "on_the_relaxed_bare_face": "each element's outermost atom lies at a depth of 0.0 Å for O, 0.4 Å for In and 3.5 Å for Sr", "hse06_gap_eV": 3.49, "r2scan_rvv10_gap_without_spin_orbit_coupling_eV": 2.58, "spin_orbit_coupling_included": true, "bare_ionisation_energy_eV": 7.34, "bare_electron_affinity_eV": 3.85}, "film": {"formula": "FeAl3Si2", "space_group": "Pbcn", "lattice_lengths_A": [6.012, 6.014, 9.382], "face": "(100)", "cells_in_the_ending": 1, "outer_planes_before_relaxing": "Al₂Si₂, Fe₂Al₂ at 1.0 Å, Al₂Si₂ at 1.9 Å", "on_the_relaxed_bare_face": "each element's outermost atom lies at a depth of 0.0 Å for Si, 0.0 Å for Al and 1.2 Å for Fe", "note": "The lattice lengths are the unstrained crystal's, and the bare levels the strained film's.", "bare_work_function_eV": 4.59}, "fit": "2 cells of FeAl₃Si₂(100) on 3 of SrIn₂O₄(100), with [001] along [010], in 113.1 Å² and 264 atoms; the film is strained by +4.7% and −4.2% in the plane and +0.1% along its normal", "values": {"electron_barrier_eV": -0.09, "hole_barrier_eV": 3.58, "work_of_separation_J_per_m2": 2.78, "shortest_distance_across_A": 1.7, "interface_dipole_eV": 0.83}, "standard_errors": {"electron_barrier_eV": 0.2, "hole_barrier_eV": 0.2, "interface_dipole_eV": 0.2}, "definitions": {"electron_barrier_eV": "The substrate's conduction edge less the Fermi level.", "hole_barrier_eV": "The Fermi level less the substrate's valence edge.", "work_of_separation_J_per_m2": "The energy to part the interface into two relaxed slabs, with the film still strained.", "shortest_distance_across_A": "The shortest distance between an atom of the substrate and one of the film.", "interface_dipole_eV": "How far joining raises the film's levels against the substrate's, from where a common vacuum level puts them.", "standard_errors": "Rough allowances for tied endings, a field in a slab, charge in r²SCAN's bands or a semimetal's gap on the k-mesh. They aren't statistical, and leave out the method's own error."}, "search": ["the learned potential PET-MAD, with D3's dispersion, relaxed 48 placings of 3 pairs of endings, and has a work of separation of 2.83 J/m² for this one", "SrIn₂O₄ ends, before relaxing and in one cell of its face, in O, In₂O at 0.4 Å, O at 1.0 Å, O at 1.4 Å", "FeAl₃Si₂ ends, before relaxing and in one cell of its face, in Al₂Si₂, Fe₂Al₂ at 1.0 Å, Al₂Si₂ at 1.9 Å"], "other_endings": ["in the same DFT with SrIn₂O₄ ending in O, Sr₂ at 0.4 Å, O at 0.8 Å, O at 1.7 Å, which ranks 1.00 J/m² behind: electron barrier 0.12 eV, hole barrier 3.37 eV, dipole +2.87 eV and work of separation 1.78 J/m², with a bare ionisation energy of 5.09 eV for SrIn₂O₄ and Si–O nearest across (its joined cell's furthest atom, of Si, moved 1.54 Å; less sure, for charge in r²SCAN's own bands, states deep in a bare slab's gap and a rearranged joined cell)", "in the same DFT with SrIn₂O₄ ending in Sr, O at 0.4 Å, O at 1.2 Å, In₂O at 1.6 Å (the cut goes through a plane of Sr₂, and leaves it partly filled, with Sr), which ranks 1.43 J/m² behind: electron barrier 0.43 eV, hole barrier 3.06 eV, dipole +2.19 eV and work of separation 1.21 J/m², with a bare ionisation energy of 5.46 eV for SrIn₂O₄ and Si–O nearest across (its joined cell's furthest atom, of Al, moved 1.64 Å; less sure, for a rearranged joined cell)"], "bonding": "shortest distance across 1.70 Å (Si–O, the film's atom first); contacts within 1.17 times their covalent radii and 0.7 Å of both atoms' shortest: Si–O 3.5 per nm² at 1.70–1.77 Å, Al–O 5.3 per nm² at 1.75–1.90 Å, Fe–In 4.4 per nm² at 2.54–2.74 Å, Al–In 3.5 per nm² at 2.81–2.94 Å", "structure": {"cell_A": [[9.824, 0.0, 0.0], [0.0, 11.516, 0.0], [0.0, 0.0, 44.8]], "symbols": "O Sr Sr O O In O In O O In O In O O Sr Sr O O In O In O O In O In O O Sr Sr O O In O In O O In O In O O Sr Sr O O In O In O O In O In O O Sr Sr O O In O In O O In O In O O Sr Sr O O In O In O O In O In O O Sr Sr O O In O In O O In O In O O Sr Sr O O In O In O O In O In O O Sr Sr O O In O In O O In O In O O Sr Sr O O In O In O O In O In O O Sr Sr O O In O In O O In O In O O Sr Sr O O In O In O O In O In O Si Si Al Al Fe Fe Al Al Al Al Si Si Si Si Al Al Fe Fe Al Al Al Al Si Si Si Si Al Al Fe Fe Al Al Al Al Si Si Si Si Al Al Fe Fe Al Al Al Al Si Si Si Si Al Al Fe Fe Al Al Al Al Si Si Si Si Al Al Fe Fe Al Al Al Al Si Si Si Si Al Al Fe Fe Al Al Al Al Si Si Si Si Al Al Fe Fe Al Al Al Al Si Si", "substrate_atoms": 168, "positions_from_the_learned_potential_A": [[2.46, 7.84, 7.01], [0.82, 9.39, 7.22], [2.46, 3.89, 7.51], [0.82, 2.05, 7.74], [0.82, 5.4, 8.47], [2.45, 6.97, 8.87], [2.46, 10.64, 8.8], [2.46, 1.25, 8.99], [0.82, 8.21, 9.6], [2.46, 3.24, 9.97], [0.82, 10.22, 10.36], [0.82, 0.82, 10.48], [0.82, 4.53, 10.51], [2.46, 5.98, 10.86], [2.46, 9.62, 11.73], [0.82, 7.52, 12.09], [2.46, 1.76, 12.2], [0.82, 3.83, 12.57], [0.82, 0.24, 13.41], [2.46, 10.29, 13.8], [2.46, 6.62, 13.81], [2.46, 4.48, 13.91], [0.82, 9.01, 14.38], [2.46, 2.5, 14.82], [0.82, 7.04, 15.29], [0.82, 4.9, 15.4], [0.82, 1.22, 15.4], [2.46, 11.28, 15.8], [2.46, 7.68, 16.63], [0.82, 9.76, 17.0], [2.46, 4.0, 17.12], [0.82, 1.93, 17.48], [0.82, 5.52, 18.32], [2.46, 6.98, 18.72], [2.46, 10.66, 18.72], [2.46, 1.28, 18.83], [0.82, 8.26, 19.3], [2.46, 3.25, 19.74], [0.82, 10.24, 20.2], [0.82, 0.86, 20.31], [0.82, 4.53, 20.31], [2.47, 6.0, 20.74], [2.48, 9.59, 21.52], [0.82, 7.46, 21.89], [2.46, 1.78, 21.92], [0.81, 3.94, 22.41], [0.82, 0.27, 23.26], [2.42, 10.36, 23.5], [2.54, 6.55, 23.73], [2.48, 4.42, 23.73], [0.83, 9.02, 23.84], [2.43, 2.39, 24.25], [1.09, 7.47, 25.16], [1.02, 4.74, 25.32], [0.76, 1.44, 25.1], [2.69, 10.76, 25.72], [5.73, 7.84, 7.01], [4.09, 9.39, 7.22], [5.73, 3.89, 7.51], [4.09, 2.05, 7.74], [4.09, 5.4, 8.47], [5.73, 6.97, 8.87], [5.73, 10.64, 8.8], [5.73, 1.25, 8.99], [4.09, 8.21, 9.6], [5.73, 3.24, 9.97], [4.09, 10.22, 10.36], [4.09, 0.82, 10.48], [4.09, 4.53, 10.51], [5.73, 5.98, 10.86], [5.73, 9.62, 11.73], [4.09, 7.52, 12.09], [5.73, 1.76, 12.2], [4.09, 3.83, 12.57], [4.09, 0.24, 13.41], [5.73, 10.29, 13.8], [5.73, 6.62, 13.81], [5.73, 4.48, 13.91], [4.09, 9.01, 14.38], [5.73, 2.5, 14.82], [4.09, 7.04, 15.29], [4.09, 4.9, 15.4], [4.09, 1.22, 15.4], [5.73, 11.28, 15.8], [5.73, 7.68, 16.63], [4.09, 9.76, 17.0], [5.73, 4.0, 17.12], [4.09, 1.93, 17.48], [4.09, 5.52, 18.32], [5.73, 6.98, 18.72], [5.73, 10.66, 18.72], [5.73, 1.28, 18.83], [4.09, 8.26, 19.3], [5.73, 3.25, 19.74], [4.09, 10.24, 20.2], [4.09, 0.86, 20.31], [4.09, 4.53, 20.31], [5.73, 6.01, 20.76], [5.69, 9.59, 21.57], [4.11, 7.49, 21.97], [5.72, 1.72, 22.02], [4.14, 3.9, 22.41], [4.12, 0.21, 23.44], [5.72, 10.25, 23.63], [5.78, 6.51, 23.98], [5.76, 4.41, 23.8], [3.98, 8.96, 24.22], [5.76, 2.4, 24.41], [4.05, 6.75, 25.32], [4.11, 4.6, 25.32], [4.02, 1.51, 25.28], [5.51, 10.05, 26.02], [9.01, 7.84, 7.01], [7.37, 9.39, 7.22], [9.01, 3.89, 7.51], [7.37, 2.05, 7.74], [7.37, 5.4, 8.47], [9.0, 6.97, 8.87], [9.01, 10.64, 8.8], [9.01, 1.25, 8.99], [7.37, 8.21, 9.6], [9.01, 3.24, 9.97], [7.37, 10.22, 10.36], [7.37, 0.82, 10.48], [7.37, 4.53, 10.51], [9.01, 5.98, 10.86], [9.01, 9.62, 11.73], [7.37, 7.52, 12.09], [9.01, 1.76, 12.2], [7.37, 3.83, 12.57], [7.37, 0.24, 13.41], [9.01, 10.29, 13.8], [9.01, 6.62, 13.81], [9.01, 4.48, 13.91], [7.37, 9.01, 14.38], [9.01, 2.5, 14.82], [7.37, 7.04, 15.29], [7.37, 4.9, 15.4], [7.37, 1.22, 15.4], [9.01, 11.28, 15.8], [9.01, 7.68, 16.63], [7.37, 9.76, 17.0], [9.01, 4.0, 17.12], [7.37, 1.93, 17.48], [7.37, 5.52, 18.32], [9.01, 6.98, 18.72], [9.01, 10.66, 18.72], [9.01, 1.28, 18.83], [7.37, 8.26, 19.3], [9.01, 3.25, 19.74], [7.37, 10.24, 20.2], [7.37, 0.86, 20.31], [7.37, 4.53, 20.31], [9.01, 6.0, 20.74], [9.0, 9.61, 21.51], [7.38, 7.44, 21.93], [8.99, 1.79, 21.97], [7.41, 4.01, 22.48], [7.28, 0.22, 23.38], [8.97, 10.29, 23.56], [9.07, 6.6, 23.95], [9.07, 4.5, 23.87], [7.35, 8.94, 23.89], [8.97, 2.45, 24.32], [7.43, 7.41, 25.28], [7.59, 4.54, 25.71], [7.42, 1.34, 25.31], [8.95, 11.07, 25.5], [7.08, 0.64, 37.77], [2.24, 8.65, 37.79], [3.7, 0.94, 37.67], [8.54, 8.35, 37.7], [2.77, 10.51, 36.68], [7.68, 10.3, 36.68], [5.22, 10.43, 36.93], [0.31, 10.35, 36.94], [6.52, 8.23, 36.02], [1.6, 1.06, 36.05], [3.7, 8.56, 35.76], [8.61, 0.73, 35.78], [8.57, 9.37, 34.79], [3.66, 11.44, 34.79], [1.62, 9.68, 34.65], [6.54, 11.13, 34.65], [7.66, 1.67, 33.78], [2.75, 7.62, 33.78], [0.3, 7.52, 33.82], [5.21, 7.53, 33.81], [8.75, 11.14, 32.95], [3.84, 9.67, 32.95], [1.83, 11.41, 32.78], [6.74, 9.4, 32.78], [6.74, 0.78, 31.82], [1.81, 8.5, 31.77], [3.85, 1.02, 31.68], [8.78, 8.29, 31.66], [2.77, 10.48, 30.77], [7.71, 10.35, 30.82], [5.24, 10.42, 30.86], [0.34, 10.4, 30.79], [6.54, 8.32, 29.97], [1.65, 1.07, 29.96], [3.68, 8.56, 29.76], [8.72, 0.85, 29.88], [8.65, 9.38, 28.89], [3.8, 0.06, 29.02], [1.66, 9.58, 28.57], [6.67, 11.3, 28.85], [7.74, 1.73, 27.92], [2.66, 7.54, 27.51], [0.14, 7.52, 27.78], [5.08, 7.57, 27.86], [8.96, 11.18, 27.23], [3.82, 9.4, 25.99], [2.0, 11.51, 27.1], [6.58, 9.56, 27.24], [7.08, 6.4, 37.77], [2.24, 2.89, 37.79], [3.7, 6.7, 37.67], [8.54, 2.59, 37.7], [2.77, 4.75, 36.68], [7.68, 4.54, 36.68], [5.22, 4.67, 36.93], [0.31, 4.59, 36.94], [6.52, 2.48, 36.02], [1.6, 6.82, 36.05], [3.7, 2.8, 35.76], [8.61, 6.49, 35.78], [8.57, 3.62, 34.79], [3.66, 5.68, 34.79], [1.62, 3.93, 34.65], [6.54, 5.37, 34.65], [7.66, 7.43, 33.78], [2.75, 1.86, 33.78], [0.3, 1.76, 33.82], [5.21, 1.77, 33.81], [8.75, 5.38, 32.95], [3.84, 3.91, 32.95], [1.83, 5.65, 32.78], [6.74, 3.64, 32.78], [6.73, 6.56, 31.8], [1.82, 2.78, 31.8], [3.83, 6.8, 31.61], [8.79, 2.57, 31.7], [2.78, 4.73, 30.76], [7.67, 4.62, 30.81], [5.22, 4.66, 30.86], [0.32, 4.65, 30.72], [6.59, 2.53, 30.01], [1.66, 6.78, 29.83], [3.87, 2.73, 29.83], [8.56, 6.59, 29.82], [8.53, 3.69, 28.85], [3.75, 5.69, 28.82], [1.95, 3.84, 28.65], [6.46, 5.51, 28.73], [7.49, 7.58, 27.83], [3.03, 1.84, 27.82], [0.34, 1.96, 27.82], [5.36, 1.71, 27.76], [8.46, 5.53, 27.06], [4.18, 4.0, 27.02], [1.18, 5.31, 26.89], [6.87, 3.63, 27.04]], "relaxed_positions_A": [[2.46, 7.84, 7.01], [0.82, 9.39, 7.22], [2.46, 3.89, 7.51], [0.82, 2.05, 7.74], [0.82, 5.4, 8.47], [2.45, 6.97, 8.87], [2.46, 10.64, 8.8], [2.46, 1.25, 8.99], [0.82, 8.21, 9.6], [2.46, 3.24, 9.97], [0.82, 10.22, 10.36], [0.82, 0.82, 10.48], [0.82, 4.53, 10.51], [2.46, 5.98, 10.86], [2.46, 9.62, 11.73], [0.82, 7.52, 12.09], [2.46, 1.76, 12.2], [0.82, 3.83, 12.57], [0.82, 0.24, 13.41], [2.46, 10.29, 13.8], [2.46, 6.62, 13.81], [2.46, 4.48, 13.91], [0.82, 9.01, 14.38], [2.46, 2.5, 14.82], [0.82, 7.04, 15.29], [0.82, 4.9, 15.4], [0.82, 1.22, 15.4], [2.46, 11.28, 15.8], [2.46, 7.68, 16.63], [0.82, 9.76, 17.0], [2.46, 4.0, 17.12], [0.82, 1.93, 17.48], [0.82, 5.52, 18.32], [2.46, 6.98, 18.72], [2.46, 10.66, 18.72], [2.46, 1.28, 18.83], [0.82, 8.26, 19.3], [2.46, 3.25, 19.74], [0.82, 10.24, 20.2], [0.82, 0.86, 20.31], [0.82, 4.53, 20.31], [2.47, 6.0, 20.71], [2.48, 9.59, 21.5], [0.82, 7.45, 21.91], [2.46, 1.79, 21.94], [0.82, 3.93, 22.4], [0.84, 0.3, 23.24], [2.41, 10.38, 23.49], [2.53, 6.56, 23.68], [2.49, 4.44, 23.74], [0.82, 9.02, 23.81], [2.46, 2.4, 24.25], [1.09, 7.52, 25.18], [1.02, 4.77, 25.3], [0.8, 1.48, 25.15], [2.65, 10.79, 25.68], [5.73, 7.84, 7.01], [4.09, 9.39, 7.22], [5.73, 3.89, 7.51], [4.09, 2.05, 7.74], [4.09, 5.4, 8.47], [5.73, 6.97, 8.87], [5.73, 10.64, 8.8], [5.73, 1.25, 8.99], [4.09, 8.21, 9.6], [5.73, 3.24, 9.97], [4.09, 10.22, 10.36], [4.09, 0.82, 10.48], [4.09, 4.53, 10.51], [5.73, 5.98, 10.86], [5.73, 9.62, 11.73], [4.09, 7.52, 12.09], [5.73, 1.76, 12.2], [4.09, 3.83, 12.57], [4.09, 0.24, 13.41], [5.73, 10.29, 13.8], [5.73, 6.62, 13.81], [5.73, 4.48, 13.91], [4.09, 9.01, 14.38], [5.73, 2.5, 14.82], [4.09, 7.04, 15.29], [4.09, 4.9, 15.4], [4.09, 1.22, 15.4], [5.73, 11.28, 15.8], [5.73, 7.68, 16.63], [4.09, 9.76, 17.0], [5.73, 4.0, 17.12], [4.09, 1.93, 17.48], [4.09, 5.52, 18.32], [5.73, 6.98, 18.72], [5.73, 10.66, 18.72], [5.73, 1.28, 18.83], [4.09, 8.26, 19.3], [5.73, 3.25, 19.74], [4.09, 10.24, 20.2], [4.09, 0.86, 20.31], [4.09, 4.53, 20.31], [5.73, 6.01, 20.73], [5.7, 9.6, 21.56], [4.11, 7.49, 21.98], [5.73, 1.72, 22.04], [4.14, 3.9, 22.39], [4.14, 0.22, 23.43], [5.71, 10.24, 23.66], [5.76, 6.54, 23.95], [5.77, 4.42, 23.8], [3.96, 8.98, 24.2], [5.77, 2.42, 24.39], [4.04, 6.77, 25.31], [4.13, 4.61, 25.31], [4.04, 1.51, 25.28], [5.49, 10.02, 25.98], [9.01, 7.84, 7.01], [7.37, 9.39, 7.22], [9.01, 3.89, 7.51], [7.37, 2.05, 7.74], [7.37, 5.4, 8.47], [9.0, 6.97, 8.87], [9.01, 10.64, 8.8], [9.01, 1.25, 8.99], [7.37, 8.21, 9.6], [9.01, 3.24, 9.97], [7.37, 10.22, 10.36], [7.37, 0.82, 10.48], [7.37, 4.53, 10.51], [9.01, 5.98, 10.86], [9.01, 9.62, 11.73], [7.37, 7.52, 12.09], [9.01, 1.76, 12.2], [7.37, 3.83, 12.57], [7.37, 0.24, 13.41], [9.01, 10.29, 13.8], [9.01, 6.62, 13.81], [9.01, 4.48, 13.91], [7.37, 9.01, 14.38], [9.01, 2.5, 14.82], [7.37, 7.04, 15.29], [7.37, 4.9, 15.4], [7.37, 1.22, 15.4], [9.01, 11.28, 15.8], [9.01, 7.68, 16.63], [7.37, 9.76, 17.0], [9.01, 4.0, 17.12], [7.37, 1.93, 17.48], [7.37, 5.52, 18.32], [9.01, 6.98, 18.72], [9.01, 10.66, 18.72], [9.01, 1.28, 18.83], [7.37, 8.26, 19.3], [9.01, 3.25, 19.74], [7.37, 10.24, 20.2], [7.37, 0.86, 20.31], [7.37, 4.53, 20.31], [9.01, 6.0, 20.71], [9.0, 9.63, 21.5], [7.39, 7.44, 21.95], [8.99, 1.8, 22.0], [7.41, 4.01, 22.46], [7.29, 0.23, 23.4], [8.98, 10.32, 23.57], [9.05, 6.61, 23.92], [9.09, 4.5, 23.89], [7.36, 8.96, 23.88], [8.99, 2.47, 24.33], [7.43, 7.42, 25.28], [7.6, 4.56, 25.69], [7.43, 1.36, 25.33], [9.14, 11.16, 25.48], [7.07, 0.65, 37.81], [2.23, 8.66, 37.83], [3.69, 0.95, 37.71], [8.54, 8.36, 37.74], [2.76, 10.52, 36.71], [7.67, 10.31, 36.72], [5.21, 10.44, 36.97], [0.3, 10.36, 36.98], [6.51, 8.24, 36.06], [1.59, 1.07, 36.09], [3.69, 8.57, 35.8], [8.6, 0.74, 35.82], [8.57, 9.38, 34.83], [3.65, 11.45, 34.83], [1.61, 9.69, 34.69], [6.53, 11.14, 34.69], [7.66, 1.68, 33.82], [2.74, 7.63, 33.82], [0.29, 7.53, 33.86], [5.2, 7.54, 33.85], [8.74, 11.15, 32.99], [3.83, 9.68, 32.99], [1.82, 11.42, 32.82], [6.74, 9.41, 32.82], [6.74, 0.8, 31.84], [1.79, 8.52, 31.82], [3.83, 1.05, 31.71], [8.77, 8.29, 31.69], [2.78, 10.49, 30.79], [7.72, 10.36, 30.82], [5.24, 10.46, 30.91], [0.34, 10.41, 30.81], [6.57, 8.35, 30.0], [1.68, 1.07, 29.99], [3.72, 8.56, 29.89], [8.67, 0.86, 29.9], [8.65, 9.4, 28.85], [3.77, 0.01, 28.96], [1.75, 9.52, 28.62], [6.66, 11.29, 28.83], [7.71, 1.73, 27.9], [2.65, 7.49, 27.43], [0.15, 7.52, 27.83], [5.04, 7.59, 27.95], [8.97, 11.19, 27.22], [3.75, 9.4, 26.01], [2.06, 11.41, 27.18], [6.54, 9.54, 27.23], [7.07, 6.41, 37.81], [2.23, 2.9, 37.83], [3.69, 6.71, 37.71], [8.54, 2.6, 37.74], [2.76, 4.76, 36.71], [7.67, 4.55, 36.72], [5.21, 4.68, 36.97], [0.3, 4.6, 36.98], [6.51, 2.49, 36.06], [1.59, 6.82, 36.09], [3.69, 2.81, 35.8], [8.6, 6.5, 35.82], [8.57, 3.63, 34.83], [3.65, 5.69, 34.83], [1.61, 3.94, 34.69], [6.53, 5.38, 34.69], [7.66, 7.44, 33.82], [2.74, 1.87, 33.82], [0.29, 1.77, 33.86], [5.2, 1.78, 33.85], [8.74, 5.39, 32.99], [3.83, 3.92, 32.99], [1.82, 5.66, 32.82], [6.74, 3.65, 32.82], [6.7, 6.56, 31.84], [1.79, 2.79, 31.82], [3.83, 6.78, 31.69], [8.78, 2.56, 31.73], [2.77, 4.74, 30.76], [7.66, 4.61, 30.82], [5.21, 4.66, 30.87], [0.31, 4.65, 30.76], [6.57, 2.54, 30.01], [1.68, 6.78, 29.87], [3.84, 2.73, 29.82], [8.56, 6.59, 29.83], [8.52, 3.67, 28.85], [3.74, 5.66, 28.79], [1.9, 3.84, 28.65], [6.48, 5.53, 28.74], [7.48, 7.58, 27.81], [2.97, 1.86, 27.76], [0.34, 1.92, 27.89], [5.32, 1.73, 27.8], [8.49, 5.53, 27.05], [4.18, 4.0, 27.01], [1.22, 5.36, 26.88], [6.87, 3.64, 27.02]], "largest_force_eV_per_A": 0.068}, "notes_on_the_results": {"warnings": ["The Fermi level has reached r²SCAN's own conduction band, whose carriers hold it back, so the barriers are less sure. The edges are read just behind the relaxed atoms.", "A negative barrier's size isn't reliable, since the edges were corrected after the charge had settled, and the k-mesh misses the band's extremum. It means that there is little or no barrier, and that the other is about the gap.", "The joined cell has rearranged, moving an atom of O in SrIn₂O₄ by 1.3 Å, and another search could end elsewhere.", "The crystals have begun to react or mix, and the values include that. These atoms have lost at least half of their shortest bonds to their own crystal, and are bonded to the other: 1 O of SrIn₂O₄ (from In to Si)."]}, "run_times": ["structure search with the learned potential PET-MAD and D3 (264 atoms): 1,062 s on 16 vCPUs (AMD EPYC).", "r²SCAN+rVV10 potentials and edges of a bulk crystal in our DFT code (28 atoms): 10 s on 16 vCPUs (AMD EPYC).", "HSE06 band edges of a bulk crystal in our DFT code (28 atoms): 8 s on 60 vCPUs (AMD EPYC).", "r²SCAN+rVV10 relaxation of a slab in our DFT code, 7 runs (96 to 264 atoms): 133 to 1,525 s each on 16 vCPUs (Intel Xeon).", "r²SCAN+rVV10 single point of a slab in our DFT code, 4 runs (168 to 264 atoms): 192 to 693 s each on 60 vCPUs (Intel Xeon).", "r²SCAN+rVV10 single point of a slab in our DFT code, 3 runs (96 to 168 atoms): 94 to 586 s each on 16 vCPUs (Intel Xeon)."]}